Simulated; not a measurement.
{"series": "Adsorption of fluorinating gases on bare monoclinic HfO₂(001)", "what_changes": "the gas", "about": "These values are gathered from the members' own records, and the series may have further members that aren't given here. A pair of members is compared in the methods that have both. The methods disagree on it if two put it in opposite orders, each by more than any stated margin, and it's otherwise too close to tell if one is within that margin. Signs are counted likewise. A percentage is null where the mean size is within the margin. Agreement between methods doesn't show that they're right.", "quantities": [{"quantity": "adsorption energy, in eV", "methods_and_checks": ["Plane-wave PAW DFT, with one adsorbate in a periodic slab's cell. A learned potential proposed the poses, r²SCAN+rVV10 relaxed the best, and the other functionals took its lowest structure, which they relaxed again on metals and left as it was elsewhere, so another form may be lower in them. Each value is for the lowest structure found in which the adsorbate stays whole, counted from the clean slab and the free adsorbate, and is negative for binding. A member that reacted in every start, or in effect in its lowest structure, is missing. Reactions weren't searched for and no barrier was calculated, so a member with no remark on a lower product may be only metastable too. Members can also differ in their cell, as each one's coverage shows, and unlike surfaces in their slab's thickness and in how fully they're ended."], "members": [{"member": "NF3", "note": "0.9 per nm²; F bonded to the surface's Hf at 2.41 Å; counted from a metastable form of the clean slab; the search also met a lower product of a reaction, at -8.55 eV in r²SCAN+rVV10; its class is unchecked against measurements", "r²SCAN+rVV10": -0.51, "rev-vdW-DF2": -0.33, "RPBE-D3": -0.12, "HSE06-D3": -0.23, "ωB97M-V": -0.38}, {"member": "SF6", "note": "0.9 per nm²; F bonded to the surface's Hf at 2.46 Å; counted from a metastable form of the clean slab; its class is unchecked against measurements", "r²SCAN+rVV10": -0.45, "rev-vdW-DF2": -0.24, "RPBE-D3": -0.09, "HSE06-D3": -0.34, "ωB97M-V": -0.43}, {"member": "XeF2", "note": "0.9 per nm²; F bonded to the surface's Hf at 2.22 Å; counted from a metastable form of the clean slab; the search also met a lower product of a reaction, at -4.75 eV in r²SCAN+rVV10; its class is unchecked against measurements", "r²SCAN+rVV10": -0.94, "rev-vdW-DF2": -0.76, "RPBE-D3": -0.6, "HSE06-D3": -0.86, "ωB97M-V": -0.96}], "agreement": {"margin": 0.05, "all methods": {"on_each_member's_sign": {"agree": 3, "disagree": 0}, "on_each_pair's_order": {"agree": 2, "disagree": 1}}, "rev-vdW-DF2 against r²SCAN+rVV10": {"on_each_member's_sign": {"agree": 3, "disagree": 0}, "on_each_pair's_order": {"agree": 3, "disagree": 0}, "mean_difference": 0.19, "mean_absolute_difference_as_percent_of_the_mean_size": 30.0, "mean_absolute_difference_in_changes_between_members_as_percent_of_their_mean_size": 6.1}, "RPBE-D3 against r²SCAN+rVV10": {"on_each_member's_sign": {"agree": 3, "disagree": 0}, "on_each_pair's_order": {"agree": 2, "disagree": 0, "too_close_to_tell": 1}, "mean_difference": 0.363, "mean_absolute_difference_as_percent_of_the_mean_size": 57.4, "mean_absolute_difference_in_changes_between_members_as_percent_of_their_mean_size": 10.2}, "HSE06-D3 against r²SCAN+rVV10": {"on_each_member's_sign": {"agree": 3, "disagree": 0}, "on_each_pair's_order": {"agree": 2, "disagree": 1}, "mean_difference": 0.157, "mean_absolute_difference_as_percent_of_the_mean_size": 24.7, "mean_absolute_difference_in_changes_between_members_as_percent_of_their_mean_size": 40.8}, "ωB97M-V against r²SCAN+rVV10": {"on_each_member's_sign": {"agree": 3, "disagree": 0}, "on_each_pair's_order": {"agree": 2, "disagree": 0, "too_close_to_tell": 1}, "mean_difference": 0.0433, "mean_absolute_difference_as_percent_of_the_mean_size": 8.9, "mean_absolute_difference_in_changes_between_members_as_percent_of_their_mean_size": 30.6}}}]}